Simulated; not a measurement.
{"material": "Cmcm Gd₃NbO₇(010) on Fm-3m MnS(100)", "family": "junctions of semiconductors and insulators", "design": {"substrate": "MnS", "film": "Gd3NbO7", "fit": 1}, "method": "One abrupt interface between two stoichiometric slabs in vacuum, at 0 K, with the film strained to the substrate. Indices are on the axes of each space group's standard setting. Each crystal was relaxed beforehand in r²SCAN+rVV10 in VASP. The learned potential PET-MAD ranked its faces and endings, and with D3 chose the arrangement, and but for magnetic metals and some other magnets set the film's thinning and inner displacements and each slab's far face, which DFT holds as they are. r²SCAN+rVV10 in our DFT code (PAW, 480 eV, dipole correction) relaxed up to 6 Å on each side of the interface, and the same atoms of each slab alone, for up to three pairs of endings. The values are those of the pair with the highest work of separation less the cost of its two cuts, which is the potential's less what the bare slabs gain in DFT. Band edges are those of the unstrained bulk crystals in HSE06, plus any spin–orbit shift from r²SCAN in VASP, lined up by the atoms' potentials in each slab's middle, and followed to the interface along any field there.", "check_against_measurements": {"summary": "The valence offsets were compared with published measurements on 103 pairs, whatever face was measured, and the conduction offsets on 40, many of them derived from measured gaps. They were 0.91 and 0.93 eV off (root mean square). Half of the valence offsets were within 0.38 eV, but 19 missed by over 1 eV, and the worst by 3.9 eV. Sorted afterwards, those with a face that is said to be made neutral by a partly filled plane, or with a warning of a field, did no better than predicting no change, and those with a gap of over 6 eV were about 1.2 eV off. The work and the dipole are unchecked. About a fifth of the library was added after this comparison: most of its magnets, ordered alloys and semimetals, every crystal of over 24 atoms, and those with Pr, Nd or a noble gas.", "properties": {"valence offset": {"bar": "missed, with a mean error in a change of 0.92 eV, against a bar of 0.35 and 1.76 for predicting no change", "least_change_taken_as_resolved": "0.95 eV"}, "conduction offset": {"bar": "missed, with a mean error in a change of 0.70 eV, against a bar of 0.35 and 1.42 for predicting no change", "least_change_taken_as_resolved": "0.95 eV"}}}, "known_limit": "Where our DFT code holds a lanthanide's 4f shell in the core, it uses pslibrary's PAW files with an added f projector. That projector was set by agreement with VASP, so a repeat in VASP isn't wholly independent. Our DFT code often warns that a k-mesh, which is shifted off Γ, lacks the crystal's symmetry. For 107 bulk crystals with that warning, the HSE06 gaps were within 0.1 eV of VASP's. Its effect on the slabs is untested.", "warnings": ["HSE06 can miss a magnet's gap by over 1 eV. It makes those of iron(III)'s and chromium(III)'s oxides too wide, and those of manganese(II)'s compounds too narrow.", "The 4f electrons of Gd are held in the core, as for a trivalent atom, by pslibrary's PAW files with an added f projector that was set by agreement with VASP.", "Nothing tests how far the two crystals would react in time, or whether this interface could be grown. Other faces, endings or oxygen contents can give very different values."], "caution": "Some of these results are doubtful; see the notes after them.", "substrate": {"formula": "MnS", "space_group": "Fm-3m", "lattice_lengths_A": [5.145, 5.145, 5.145], "face": "(100)", "cells_in_the_ending": 1, "outer_planes_before_relaxing": "Mn₂S₂, Mn₂S₂ at 2.6 Å", "on_the_relaxed_bare_face": "each element's outermost atom lies at a depth of 0.0 Å for S and 0.2 Å for Mn", "space_group_note": "The group is that without the spins. The cell was relaxed in a magnetic order of lower symmetry.", "hse06_gap_eV": 2.82, "r2scan_rvv10_gap_without_spin_orbit_coupling_eV": 1.64, "spin_orbit_coupling_included": false, "bare_ionisation_energy_eV": 5.33, "bare_electron_affinity_eV": 2.51}, "film": {"formula": "Gd3NbO7", "space_group": "Cmcm", "lattice_lengths_A": [7.429, 10.543, 7.512], "face": "(010)", "cells_in_the_ending": 1, "outer_planes_before_relaxing": "O, Gd₂ at 1.4 Å, O₅ at 2.5 Å (the cut goes through a plane of O₆, and leaves it partly filled, with O)", "on_the_relaxed_bare_face": "each element's outermost atom lies at a depth of 0.0 Å for O, 1.4 Å for Gd and 3.6 Å for Nb", "note": "The lattice lengths are the unstrained crystal's, and the bare levels the strained film's.", "hse06_gap_eV": 4.26, "r2scan_rvv10_gap_without_spin_orbit_coupling_eV": 3.24, "spin_orbit_coupling_included": true, "bare_ionisation_energy_eV": 6.82, "bare_electron_affinity_eV": 2.57}, "fit": "1 cell of Gd₃NbO₇(010) on 2 of MnS(100), with [100] along [01-1], in 52.9 Å² and 144 atoms; the film is strained by −2.3% and −2.9% in the plane and +1.8% along its normal", "values": {"valence_offset_eV": -1.04, "conduction_offset_eV": 0.4, "work_of_separation_J_per_m2": 0.86, "shortest_distance_across_A": 1.89, "interface_dipole_eV": 0.46, "alignment": "straddling (type I), with the lower conduction edge in MnS and the higher valence edge in MnS"}, "standard_errors": {}, "definitions": {"valence_offset_eV": "The film's valence edge less the substrate's.", "conduction_offset_eV": "The film's conduction edge less the substrate's.", "work_of_separation_J_per_m2": "The energy to part the interface into two relaxed slabs, with the film still strained.", "shortest_distance_across_A": "The shortest distance between an atom of the substrate and one of the film.", "interface_dipole_eV": "How far joining raises the film's levels against the substrate's, from where a common vacuum level puts them."}, "search": ["the learned potential PET-MAD, with D3's dispersion, relaxed 32 placings, and has a work of separation of 0.89 J/m² for this one", "MnS ends, before relaxing and in one cell of its face, in Mn₂S₂, Mn₂S₂ at 2.6 Å", "Gd₃NbO₇ ends, before relaxing and in one cell of its face, in O, Gd₂ at 1.4 Å, O₅ at 2.5 Å (the cut goes through a plane of O₆, and leaves it partly filled, with O)", "the potential has no spin, and was given Mg in place of Mn and Y in place of Gd"], "other_endings": [], "bonding": "shortest distance across 1.89 Å (O–Mn, the film's atom first); contacts within 1.17 times their covalent radii and 0.7 Å of both atoms' shortest: O–Mn 1.9 per nm² at 1.89 Å, Gd–S 3.8 per nm² at 3.01–3.03 Å", "magnetism": ["bulk MnS is antiferromagnetic, with 4.3 µB on Mn, which came lowest from 3 collinear starts in VASP's r²SCAN before it was relaxed, by 76 meV for each magnetic atom; longer and non-collinear orders weren't tried, and the real crystal's may differ", "in our DFT code's spheres, which differ from VASP's, its magnetic atoms nearest the interface have 3.7 to 4.3 µB on Mn, against 4.3 µB on Mn at the bare face; inside the slab they have 4.3 µB on Mn", "MnS's cells are counted as magnetic ones, and its slab's moments needn't cancel", "with spins started as in the bulk, the joined cell has 0.0 µB, and its parts 0.0"], "moments_of_the_structures_atoms_bohr_magnetons": [4.29, 0.03, -4.29, -0.03, 4.3, -0.01, -4.3, 0.01, 4.29, 0.0, -4.29, -0.0, 4.28, -0.0, -4.28, -0.0, 4.26, -0.0, -4.29, -0.0, 4.29, 0.01, -4.29, -0.01, 4.29, -0.03, -4.2, 0.01, 4.29, 0.03, -4.29, -0.03, 4.3, -0.01, -4.3, 0.01, 4.29, 0.0, -4.29, -0.0, 4.28, -0.0, -4.29, -0.0, 4.26, -0.0, -4.29, 0.0, 4.27, -0.01, -4.29, -0.01, 3.69, -0.03, -4.15, 0.02, -0.0, 0.0, 0.0, -0.0, -0.0, -0.0, -0.0, -0.0, -0.0, 0.0, 0.0, 0.0, 0.0, -0.0, -0.0, -0.0, -0.0, -0.0, -0.0, -0.0, 0.0, 0.0, 0.0, 0.0, -0.0, -0.0, -0.0, -0.0, -0.0, -0.0, -0.0, 0.0, 0.0, 0.0, 0.0, -0.0, -0.0, -0.0, -0.0, -0.0, -0.0, -0.0, 0.0, 0.0, 0.0, 0.0, -0.0, -0.0, -0.0, -0.0, -0.0, -0.0, -0.0, 0.0, 0.0, 0.0, 0.0, -0.0, -0.0, -0.0, 0.0, -0.0, 0.0, -0.0, 0.0, 0.0, -0.0, 0.0, 0.0, -0.0, 0.0, 0.0, 0.0, 0.0, 0.0, 0.0, 0.0, 0.0, 0.0, 0.0, 0.0, 0.0, 0.0, 0.0, 0.0, 0.0, 0.0, 0.07], "structure": {"cell_A": [[0.0, 7.261, 0.0], [-7.292, 0.0, 0.0], [0.0, 0.0, 53.76]], "symbols": "Mn S Mn S Mn S Mn S Mn S Mn S Mn S Mn S Mn S Mn S Mn S Mn S Mn S Mn S Mn S Mn S Mn S Mn S Mn S Mn S Mn S Mn S Mn S Mn S Mn S Mn S Mn S Mn S O Gd Gd O O O O O O Gd Gd Nb Nb O O O O O O O Gd Gd Gd Gd O O O O O O O Gd Gd Nb Nb O O O O O O O Gd Gd Gd Gd O O O O O O O Gd Gd Nb Nb O O O O O O O Gd Gd Gd Gd O O O O O O O Gd Gd Nb Nb O O O O O O Gd Gd O", "substrate_atoms": 56, "positions_from_the_learned_potential_A": [[-3.65, 3.57, 6.83], [-1.82, 5.38, 6.64], [-3.65, 7.2, 6.83], [-1.82, 1.75, 6.64], [-1.82, 5.38, 9.26], [-3.65, 7.2, 9.35], [-1.82, 1.75, 9.26], [-3.65, 3.57, 9.35], [-3.65, 7.2, 11.92], [-1.82, 1.75, 11.92], [-3.65, 3.57, 11.92], [-1.82, 5.38, 11.92], [-1.82, 1.77, 14.49], [-3.65, 3.58, 14.49], [-1.82, 5.4, 14.49], [-3.65, 7.21, 14.49], [-3.65, 3.6, 17.06], [-1.82, 5.41, 17.06], [-3.65, 7.23, 17.06], [-1.82, 1.78, 17.06], [-1.83, 5.41, 19.69], [-3.62, 7.23, 19.69], [-1.83, 1.78, 19.69], [-3.63, 3.6, 19.62], [-3.68, 7.23, 22.22], [-1.87, 1.87, 22.42], [-3.69, 3.6, 22.14], [-1.87, 5.33, 22.42], [-0.0, 3.57, 6.83], [-5.47, 5.38, 6.64], [-0.0, 7.2, 6.83], [-5.47, 1.75, 6.64], [-5.47, 5.38, 9.26], [-0.0, 7.2, 9.35], [-5.47, 1.75, 9.26], [-0.0, 3.57, 9.35], [-7.29, 7.2, 11.92], [-5.47, 1.75, 11.92], [-7.29, 3.57, 11.92], [-5.47, 5.38, 11.92], [-5.47, 1.77, 14.49], [-7.29, 3.58, 14.49], [-5.47, 5.4, 14.49], [-7.29, 7.21, 14.49], [-7.29, 3.6, 17.06], [-5.47, 5.41, 17.06], [-7.29, 7.23, 17.06], [-5.47, 1.78, 17.06], [-5.46, 5.42, 19.71], [-0.02, 7.23, 19.69], [-5.46, 1.78, 19.71], [-0.01, 3.6, 19.6], [-7.24, 7.23, 22.27], [-5.46, 1.83, 22.29], [-7.25, 3.6, 22.02], [-5.45, 5.37, 22.29], [-4.49, 3.62, 47.12], [-4.49, 2.03, 45.8], [-4.49, 5.21, 45.8], [-4.49, 7.25, 44.99], [-2.48, 2.06, 44.75], [-6.49, 2.06, 44.76], [-2.49, 5.19, 44.75], [-6.49, 5.19, 44.76], [-4.49, 3.62, 44.2], [-6.21, 7.26, 43.45], [-2.77, 7.24, 43.45], [-6.39, 3.63, 43.61], [-2.58, 3.62, 43.6], [-0.84, 3.63, 42.74], [-2.9, 5.06, 42.18], [-6.08, 5.05, 42.18], [-2.91, 2.22, 42.18], [-6.08, 2.21, 42.18], [-0.84, 7.26, 42.33], [-4.49, 7.26, 42.11], [-0.84, 5.31, 41.07], [-0.84, 1.95, 41.07], [-4.48, 5.53, 40.7], [-4.49, 1.73, 40.69], [-0.85, 3.63, 39.67], [-4.49, 3.63, 39.59], [-2.41, 5.82, 39.52], [-6.56, 5.82, 39.53], [-2.43, 1.44, 39.53], [-6.56, 1.44, 39.52], [-4.49, 7.25, 38.97], [-6.31, 3.63, 38.21], [-2.67, 3.63, 38.21], [-6.31, 7.26, 38.21], [-2.66, 7.26, 38.21], [-0.84, 7.26, 37.45], [-2.92, 1.44, 36.9], [-6.07, 1.44, 36.9], [-2.91, 5.82, 36.89], [-6.05, 5.82, 36.9], [-0.84, 3.63, 36.83], [-4.49, 3.63, 36.75], [-0.84, 1.68, 35.72], [-0.84, 5.58, 35.72], [-4.49, 1.94, 35.34], [-4.49, 5.31, 35.33], [-0.85, 7.26, 34.3], [-4.49, 7.26, 34.23], [-2.41, 2.19, 34.16], [-6.56, 2.19, 34.16], [-2.43, 5.07, 34.16], [-6.56, 5.07, 34.15], [-4.49, 3.62, 33.61], [-6.31, 7.26, 32.85], [-2.67, 7.26, 32.84], [-6.31, 3.63, 32.84], [-2.66, 3.63, 32.84], [-0.84, 3.63, 32.08], [-2.92, 5.07, 31.54], [-6.07, 5.07, 31.53], [-2.91, 2.19, 31.53], [-6.05, 2.19, 31.53], [-0.84, 7.26, 31.46], [-4.49, 7.26, 31.39], [-0.86, 5.36, 30.37], [-0.82, 1.89, 30.35], [-4.5, 5.58, 29.99], [-4.48, 1.68, 29.98], [-0.83, 3.64, 28.97], [-4.48, 3.63, 28.74], [-2.44, 5.79, 28.84], [-6.58, 5.95, 28.95], [-2.41, 1.41, 28.83], [-6.52, 1.46, 28.89], [-4.48, 7.25, 28.29], [-6.4, 3.5, 27.61], [-2.55, 3.71, 27.63], [-6.25, 7.21, 27.45], [-2.75, 0.01, 27.41], [-0.84, 7.24, 26.83], [-2.86, 1.51, 26.21], [-6.13, 1.57, 26.35], [-2.83, 5.69, 26.25], [-6.11, 5.62, 26.38], [-0.82, 3.6, 26.13], [-0.82, 1.61, 25.22], [-0.82, 5.58, 25.23], [-0.17, 7.23, 24.13]], "relaxed_positions_A": [[-3.65, 3.57, 6.83], [-1.82, 5.38, 6.64], [-3.65, 7.2, 6.83], [-1.82, 1.75, 6.64], [-1.82, 5.38, 9.26], [-3.65, 7.2, 9.35], [-1.82, 1.75, 9.26], [-3.65, 3.57, 9.35], [-3.65, 7.2, 11.92], [-1.82, 1.75, 11.92], [-3.65, 3.57, 11.92], [-1.82, 5.38, 11.92], [-1.82, 1.77, 14.49], [-3.65, 3.58, 14.49], [-1.82, 5.4, 14.49], [-3.65, 7.21, 14.49], [-3.65, 3.6, 17.06], [-1.82, 5.41, 17.06], [-3.65, 7.23, 17.06], [-1.82, 1.78, 17.06], [-1.82, 5.39, 19.72], [-3.63, 7.21, 19.67], [-1.83, 1.76, 19.7], [-3.63, 3.59, 19.59], [-3.68, 7.27, 22.18], [-1.89, 1.89, 22.37], [-3.68, 3.63, 22.09], [-1.89, 5.33, 22.36], [-0.0, 3.57, 6.83], [-5.47, 5.38, 6.64], [-0.0, 7.2, 6.83], [-5.47, 1.75, 6.64], [-5.47, 5.38, 9.26], [-0.0, 7.2, 9.35], [-5.47, 1.75, 9.26], [-0.0, 3.57, 9.35], [-7.29, 7.2, 11.92], [-5.47, 1.75, 11.92], [-7.29, 3.57, 11.92], [-5.47, 5.38, 11.92], [-5.47, 1.77, 14.49], [-7.29, 3.58, 14.49], [-5.47, 5.4, 14.49], [-7.29, 7.21, 14.49], [-7.29, 3.6, 17.06], [-5.47, 5.41, 17.06], [-7.29, 7.23, 17.06], [-5.47, 1.78, 17.06], [-5.46, 5.39, 19.73], [-0.02, 7.21, 19.66], [-5.46, 1.75, 19.71], [-0.01, 3.59, 19.59], [-7.2, 7.27, 22.16], [-5.45, 1.86, 22.26], [-7.26, 3.65, 22.0], [-5.44, 5.37, 22.27], [-4.49, 3.62, 47.18], [-4.49, 2.03, 45.87], [-4.49, 5.21, 45.87], [-4.49, 7.25, 45.06], [-2.48, 2.05, 44.82], [-6.49, 2.05, 44.82], [-2.49, 5.19, 44.82], [-6.49, 5.19, 44.83], [-4.49, 3.62, 44.27], [-6.21, 7.26, 43.52], [-2.77, 7.24, 43.52], [-6.39, 3.62, 43.67], [-2.59, 3.62, 43.67], [-0.84, 3.62, 42.81], [-2.9, 5.05, 42.25], [-6.08, 5.05, 42.25], [-2.91, 2.21, 42.24], [-6.08, 2.2, 42.25], [-0.84, 7.26, 42.4], [-4.49, 7.26, 42.18], [-0.84, 5.31, 41.14], [-0.85, 1.94, 41.13], [-4.48, 5.52, 40.77], [-4.49, 1.72, 40.76], [-0.85, 3.63, 39.74], [-4.49, 3.63, 39.66], [-2.41, 5.81, 39.59], [-6.56, 5.82, 39.6], [-2.43, 1.43, 39.6], [-6.57, 1.44, 39.59], [-4.49, 7.25, 39.04], [-6.31, 3.63, 38.28], [-2.67, 3.62, 38.28], [-6.31, 7.25, 38.28], [-2.66, 7.25, 38.28], [-0.84, 7.25, 37.52], [-2.92, 1.44, 36.97], [-6.07, 1.43, 36.96], [-2.91, 5.82, 36.96], [-6.05, 5.81, 36.97], [-0.84, 3.63, 36.9], [-4.49, 3.62, 36.82], [-0.84, 1.68, 35.79], [-0.84, 5.57, 35.79], [-4.49, 1.94, 35.4], [-4.49, 5.31, 35.4], [-0.85, 7.26, 34.37], [-4.49, 7.26, 34.3], [-2.41, 2.18, 34.22], [-6.56, 2.19, 34.23], [-2.43, 5.06, 34.23], [-6.57, 5.07, 34.22], [-4.49, 3.62, 33.67], [-6.31, 7.26, 32.91], [-2.67, 7.26, 32.91], [-6.31, 3.62, 32.91], [-2.66, 3.62, 32.91], [-0.84, 3.62, 32.15], [-2.92, 5.07, 31.6], [-6.07, 5.06, 31.6], [-2.91, 2.19, 31.59], [-6.05, 2.18, 31.6], [-0.84, 7.26, 31.53], [-4.49, 7.26, 31.46], [-0.86, 5.34, 30.43], [-0.83, 1.9, 30.42], [-4.5, 5.58, 30.01], [-4.48, 1.67, 30.01], [-0.83, 3.63, 28.97], [-4.47, 3.63, 28.79], [-2.43, 5.81, 28.85], [-6.57, 5.92, 28.94], [-2.41, 1.4, 28.85], [-6.53, 1.43, 28.9], [-4.48, 7.25, 28.28], [-6.39, 3.54, 27.62], [-2.56, 3.67, 27.62], [-6.27, 7.23, 27.46], [-2.73, 0.0, 27.43], [-0.85, 7.25, 26.79], [-2.86, 1.52, 26.24], [-6.13, 1.57, 26.34], [-2.84, 5.69, 26.26], [-6.12, 5.64, 26.37], [-0.81, 3.6, 26.12], [-0.84, 1.64, 25.18], [-0.82, 5.58, 25.19], [-0.12, 7.23, 24.04]], "largest_force_eV_per_A": 0.079}, "notes_on_the_results": {"warnings": ["In the slab of Gd₃NbO₇, the elements' potentials have shifted from the bulk's by amounts that differ by 0.28 eV, and their mean places its edges.", "Gd₃NbO₇'s bare levels, and so the dipole, are those of its partly filled plane, and may be far from a real surface's. So may the line-up, where the crystals hardly bond."]}, "run_times": ["structure search with the learned potential PET-MAD and D3 (144 atoms): 293 s on 16 vCPUs (AMD EPYC).", "r²SCAN+rVV10 potentials and edges of a bulk crystal in our DFT code (4 atoms): 8 s on 16 vCPUs (AMD EPYC).", "HSE06 band edges of a bulk crystal in our DFT code (4 atoms): 10 s on 16 vCPUs (Intel Xeon).", "r²SCAN+rVV10 potentials and edges of a bulk crystal in our DFT code (22 atoms): 8 s on 16 vCPUs (AMD EPYC).", "HSE06 band edges of a bulk crystal in our DFT code (22 atoms): 48 s on 60 vCPUs (AMD EPYC).", "r²SCAN+rVV10 relaxation of a slab in our DFT code, 2 runs (88 to 144 atoms): 609 to 1,064 s each on 16 vCPUs (AMD EPYC, Intel Xeon).", "r²SCAN+rVV10 single point of a slab in our DFT code (144 atoms): 1,423 s on 60 vCPUs (Intel Xeon).", "r²SCAN+rVV10 relaxation of a slab in our DFT code (56 atoms): 54 s on 16 vCPUs (AMD EPYC).", "r²SCAN+rVV10 single point of a slab in our DFT code (56 atoms): 73 s on 16 vCPUs (Intel Xeon).", "r²SCAN+rVV10 single point of a slab in our DFT code (88 atoms): 127 s on 16 vCPUs (AMD EPYC)."]}